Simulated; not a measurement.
{"material": "Ia-3 Gd₂O₃(110) on Fm-3m Cs₂ZrCl₆(110)", "family": "junctions of semiconductors and insulators", "design": {"substrate": "Cs2ZrCl6", "film": "Gd2O3", "fit": 1}, "method": "One abrupt interface between two stoichiometric slabs in vacuum, at 0 K, with the film strained to the substrate. Indices are on the axes of each space group's standard setting. Each crystal was relaxed beforehand in r²SCAN+rVV10 in VASP. The learned potential PET-MAD ranked its faces and endings, and with D3 chose the arrangement, and but for magnetic metals and some other magnets set the film's thinning and inner displacements and each slab's far face, which DFT holds as they are. r²SCAN+rVV10 in our DFT code (PAW, 480 eV, dipole correction) relaxed up to 6 Å on each side of the interface, and the same atoms of each slab alone, for up to three pairs of endings. The values are those of the pair with the highest work of separation less the cost of its two cuts, which is the potential's less what the bare slabs gain in DFT. Band edges are those of the unstrained bulk crystals in HSE06, plus any spin–orbit shift from r²SCAN in VASP, lined up by the atoms' potentials in each slab's middle, and followed to the interface along any field there.", "check_against_measurements": {"summary": "The valence offsets were compared with published measurements on 103 pairs, whatever face was measured, and the conduction offsets on 40, many of them derived from measured gaps. They were 0.91 and 0.93 eV off (root mean square). Half of the valence offsets were within 0.38 eV, but 19 missed by over 1 eV, and the worst by 3.9 eV. Sorted afterwards, those with a face that is said to be made neutral by a partly filled plane, or with a warning of a field, did no better than predicting no change, and those with a gap of over 6 eV were about 1.2 eV off. The work and the dipole are unchecked. About a fifth of the library was added after this comparison: most of its magnets, ordered alloys and semimetals, every crystal of over 24 atoms, and those with Pr, Nd or a noble gas.", "properties": {"valence offset": {"bar": "missed, with a mean error in a change of 0.92 eV, against a bar of 0.35 and 1.76 for predicting no change", "least_change_taken_as_resolved": "0.95 eV"}, "conduction offset": {"bar": "missed, with a mean error in a change of 0.70 eV, against a bar of 0.35 and 1.42 for predicting no change", "least_change_taken_as_resolved": "0.95 eV"}}}, "known_limit": "Where our DFT code holds a lanthanide's 4f shell in the core, it uses pslibrary's PAW files with an added f projector. That projector was set by agreement with VASP, so a repeat in VASP isn't wholly independent. Our DFT code often warns that a k-mesh, which is shifted off Γ, lacks the crystal's symmetry. For 107 bulk crystals with that warning, the HSE06 gaps were within 0.1 eV of VASP's. Its effect on the slabs is untested.", "warnings": ["The 4f electrons of Gd are held in the core, as for a trivalent atom, by pslibrary's PAW files with an added f projector that was set by agreement with VASP.", "Only those faces of Gd₂O₃ that have small cells were tried, so it may have one of lower energy.", "Nothing tests how far the two crystals would react in time, or whether this interface could be grown. Other faces, endings or oxygen contents can give very different values."], "caution": "Some of these results are doubtful; see the notes after them.", "substrate": {"formula": "Cs2ZrCl6", "space_group": "Fm-3m", "lattice_lengths_A": [10.317, 10.317, 10.317], "face": "(110)", "cells_in_the_ending": 1, "outer_planes_before_relaxing": "Cl₂, Cs₂ZrCl₂ at 1.7 Å (the cut goes through a plane of Cl₄, and leaves it partly filled, with Cl₂)", "on_the_relaxed_bare_face": "each element's outermost atom lies at a depth of 0.0 Å for Cl, 1.6 Å for Zr and 1.8 Å for Cs", "hse06_gap_eV": 4.92, "r2scan_rvv10_gap_without_spin_orbit_coupling_eV": 4.04, "spin_orbit_coupling_included": true, "bare_ionisation_energy_eV": 8.16, "bare_electron_affinity_eV": 3.23}, "film": {"formula": "Gd2O3", "space_group": "Ia-3", "lattice_lengths_A": [10.717, 10.717, 10.717], "face": "(110)", "cells_in_the_ending": 1, "outer_planes_before_relaxing": "Gd₃O₃, GdO₃ at 0.4 Å, GdO₃ at 1.9 Å, Gd₃O₂ at 2.2 Å", "on_the_relaxed_bare_face": "each element's outermost atom lies at a depth of 0.0 Å for Gd and 0.0 Å for O", "note": "The lattice lengths are the unstrained crystal's, and the bare levels the strained film's.", "hse06_gap_eV": 5.39, "r2scan_rvv10_gap_without_spin_orbit_coupling_eV": 4.34, "spin_orbit_coupling_included": true, "bare_ionisation_energy_eV": 5.62, "bare_electron_affinity_eV": 0.23}, "fit": "2 cells of Gd₂O₃(110) on 2 of Cs₂ZrCl₆(110), with [001] along [001], in 150.5 Å² and 290 atoms; the film is strained by −3.7% and −3.7% in the plane and +3.2% along its normal", "values": {"valence_offset_eV": 1.91, "conduction_offset_eV": 2.38, "work_of_separation_J_per_m2": 0.31, "shortest_distance_across_A": 2.76, "interface_dipole_eV": -0.63, "alignment": "staggered (type II), with the lower conduction edge in Cs₂ZrCl₆ and the higher valence edge in Gd₂O₃"}, "standard_errors": {"valence_offset_eV": 0.1, "conduction_offset_eV": 0.1, "interface_dipole_eV": 0.03, "shortest_distance_across_A": 0.02}, "definitions": {"valence_offset_eV": "The film's valence edge less the substrate's.", "conduction_offset_eV": "The film's conduction edge less the substrate's.", "work_of_separation_J_per_m2": "The energy to part the interface into two relaxed slabs, with the film still strained.", "shortest_distance_across_A": "The shortest distance between an atom of the substrate and one of the film.", "interface_dipole_eV": "How far joining raises the film's levels against the substrate's, from where a common vacuum level puts them.", "standard_errors": "Rough allowances for tied endings, a field in a slab, charge in r²SCAN's bands or a semimetal's gap on the k-mesh. They aren't statistical, and leave out the method's own error."}, "search": ["the learned potential PET-MAD, with D3's dispersion, relaxed 32 placings of 2 pairs of endings, and has a work of separation of 0.39 J/m² for this one", "Cs₂ZrCl₆ ends, before relaxing and in one cell of its face, in Cl₂, Cs₂ZrCl₂ at 1.7 Å (the cut goes through a plane of Cl₄, and leaves it partly filled, with Cl₂)", "Gd₂O₃ ends, before relaxing and in one cell of its face, in Gd₃O₃, GdO₃ at 0.4 Å, GdO₃ at 1.9 Å, Gd₃O₂ at 2.2 Å", "the potential has no spin, and was given Y in place of Gd"], "other_endings": ["in the same DFT with Gd₂O₃ ending in GdO₃, Gd₃O₂ at 0.4 Å, O at 0.6 Å, Gd₃O₃ at 2.1 Å, which ranks 0.00 J/m² behind: valence offset +1.71 eV, conduction offset +2.18 eV, dipole −0.58 eV and work of separation 0.31 J/m², with a bare ionisation energy of 5.87 eV for Gd₂O₃ and Gd–Cl nearest across (its joined cell's furthest atom, of Cs, moved 1.39 Å; less sure, for a rearranged joined cell)", "another pair of endings ties with the first, in this ranking or in the potential's alone, so its values could have come first"], "bonding": "shortest distance across 2.76 Å (Gd–Cl, the film's atom first); contacts within 1.17 times their covalent radii and 0.7 Å of both atoms' shortest: Gd–Cl 2.7 per nm² at 2.76–2.94 Å, O–Cs 2.0 per nm² at 2.89–3.09 Å, Gd–Cs 1.3 per nm² at 4.80–5.01 Å", "structure": {"cell_A": [[0.0, 10.317, 0.0], [-14.591, 0.0, 0.0], [0.0, 0.0, 51.2]], "symbols": "Cl Cl Cs Cs Zr Cl Cl Cl Cl Cl Cl Cs Cs Zr Cl Cl Cl Cl Cl Cl Cs Cs Zr Cl Cl Cl Cl Cl Cl Cs Cs Zr Cl Cl Cl Cl Cl Cl Cs Cs Zr Cl Cl Cl Cl Cl Cl Cs Cs Zr Cl Cl Cl Cl Cl Cl Cs Cs Zr Cl Cl Cl Cl Cl Cl Cs Cs Zr Cl Cl Cl Cl Cl Cl Cs Cs Zr Cl Cl Cl Cl Cl Cl Cs Cs Zr Cl Cl Cl Cl O Gd O O Gd Gd O O Gd O Gd O O O Gd Gd O O O Gd O Gd O O Gd Gd O O Gd O Gd O O O Gd Gd O O O Gd O Gd O O Gd Gd O O Gd O Gd O O O Gd Gd O O O Gd O Gd O O Gd Gd O O Gd O Gd O O O Gd Gd O O O Gd O Gd O O Gd Gd O O Gd O Gd O O O Gd Gd O O O Gd O Gd O O Gd Gd O O Gd O Gd O O O Gd Gd O O O Gd O Gd O O Gd Gd O O Gd O Gd O O O Gd Gd O O O Gd O Gd O O Gd Gd O O Gd O Gd O O O Gd Gd O O O Gd O Gd O O Gd Gd O O Gd O Gd O O O Gd Gd O O O Gd O Gd O O Gd Gd O O Gd O Gd O O O Gd Gd O O O Gd", "substrate_atoms": 90, "positions_from_the_learned_potential_A": [[-1.8, 0.0, 6.56], [-5.5, 10.31, 6.55], [-3.65, 2.44, 8.39], [-3.65, 7.87, 8.37], [-7.3, 0.0, 8.2], [-7.3, 7.84, 8.28], [-7.3, 2.48, 8.28], [-5.59, 10.32, 10.04], [-1.72, 10.31, 10.04], [-5.38, 5.16, 10.18], [-1.92, 5.15, 10.18], [-7.29, 7.76, 11.93], [-7.29, 2.56, 11.93], [-3.65, 5.16, 11.95], [-3.65, 2.69, 11.97], [-3.65, 7.63, 11.96], [-1.9, 5.16, 13.7], [-5.4, 5.16, 13.7], [-1.75, 10.32, 13.84], [-5.55, 10.32, 13.84], [-3.65, 2.58, 15.59], [-3.65, 7.74, 15.59], [-7.3, 0.0, 15.59], [-7.3, 7.84, 15.59], [-7.3, 2.47, 15.59], [-5.55, 0.0, 17.34], [-1.75, 0.0, 17.34], [-5.4, 5.16, 17.49], [-1.9, 5.16, 17.49], [-7.25, 7.73, 19.18], [-7.27, 2.59, 19.16], [-3.65, 5.2, 19.23], [-3.63, 2.7, 19.21], [-3.65, 7.64, 19.24], [-1.91, 5.16, 21.03], [-5.37, 5.13, 21.03], [-1.8, 10.23, 21.12], [-5.51, 0.01, 21.07], [-3.65, 2.48, 22.63], [-3.59, 7.35, 24.09], [-7.22, 10.28, 22.79], [-7.16, 7.83, 22.88], [-7.29, 2.44, 22.95], [-5.42, 0.08, 24.55], [-1.76, 0.2, 24.62], [-9.1, 0.0, 6.56], [-12.8, 10.31, 6.55], [-10.94, 2.44, 8.39], [-10.94, 7.87, 8.37], [-0.0, 0.0, 8.2], [-0.0, 7.84, 8.28], [-0.0, 2.48, 8.28], [-12.88, 10.32, 10.04], [-9.01, 10.31, 10.04], [-12.68, 5.16, 10.18], [-9.21, 5.15, 10.18], [-14.59, 7.76, 11.93], [-14.59, 2.56, 11.93], [-10.94, 5.16, 11.95], [-10.95, 2.69, 11.97], [-10.94, 7.63, 11.96], [-9.19, 5.16, 13.7], [-12.69, 5.16, 13.7], [-9.05, 10.32, 13.84], [-12.84, 10.32, 13.84], [-10.94, 2.58, 15.59], [-10.94, 7.74, 15.59], [-14.59, 0.0, 15.59], [-14.59, 7.84, 15.59], [-14.59, 2.47, 15.59], [-12.84, 0.0, 17.34], [-9.05, 0.0, 17.34], [-12.69, 5.16, 17.49], [-9.19, 5.16, 17.49], [-0.03, 7.7, 19.17], [-0.01, 2.6, 19.15], [-10.94, 5.15, 19.22], [-10.95, 2.69, 19.28], [-10.94, 7.63, 19.23], [-9.21, 5.16, 21.02], [-12.68, 5.17, 21.02], [-8.96, 10.31, 21.05], [-12.89, 10.27, 21.05], [-10.9, 2.58, 22.9], [-10.93, 7.77, 22.7], [-0.03, 0.02, 22.77], [-0.02, 7.9, 23.07], [-0.01, 2.47, 22.81], [-12.71, 0.11, 24.43], [-9.13, 10.17, 24.4], [-12.76, 3.15, 44.65], [-3.26, 1.92, 44.49], [-1.64, 3.37, 44.59], [-1.88, 7.8, 44.46], [-14.48, 1.9, 44.3], [-14.5, 7.1, 44.24], [-12.54, 6.18, 44.43], [-5.57, 5.54, 44.09], [-11.14, 1.86, 44.08], [-1.74, 0.58, 44.03], [-12.86, 4.5, 42.91], [-14.3, 8.46, 42.62], [-3.66, 2.83, 42.6], [-0.19, 5.72, 42.63], [-1.73, 4.12, 42.5], [-9.06, 4.13, 42.56], [-3.26, 5.69, 42.33], [-14.4, 2.86, 42.34], [-11.09, 3.29, 42.35], [-5.18, 4.49, 42.22], [-9.09, 5.68, 40.9], [-14.29, 6.99, 40.8], [-12.53, 5.5, 40.82], [-12.84, 0.84, 40.62], [-10.86, 1.88, 40.55], [-3.56, 1.86, 40.55], [-1.59, 8.06, 40.5], [-1.89, 3.39, 40.33], [-0.13, 1.91, 40.31], [-5.35, 3.19, 40.23], [-9.25, 4.45, 38.92], [-3.35, 5.59, 38.82], [-0.01, 6.07, 38.79], [-11.16, 3.19, 38.76], [-12.68, 4.81, 38.65], [-5.39, 4.74, 38.65], [-14.21, 3.2, 38.55], [-10.77, 6.08, 38.52], [-0.14, 0.45, 38.49], [-1.52, 4.44, 38.39], [-12.73, 8.36, 37.02], [-3.35, 7.06, 36.96], [-8.89, 3.41, 36.93], [-1.89, 2.91, 36.78], [-14.5, 7.03, 36.7], [-14.5, 1.87, 36.7], [-12.53, 0.84, 36.62], [-12.82, 5.49, 36.47], [-11.07, 7.0, 36.43], [-1.68, 5.7, 36.37], [-5.6, 4.46, 35.01], [-14.28, 3.3, 34.9], [-10.94, 2.82, 34.88], [-0.21, 0.55, 34.84], [-9.03, 4.09, 34.74], [-1.73, 4.16, 34.74], [-10.55, 5.71, 34.64], [-14.41, 7.99, 34.61], [-3.77, 3.31, 34.58], [-12.46, 4.45, 34.48], [-1.79, 5.7, 33.11], [-14.3, 1.83, 33.05], [-5.25, 5.49, 33.01], [-12.83, 5.99, 32.87], [-3.56, 1.87, 32.79], [-10.86, 1.87, 32.79], [-1.59, 2.91, 32.7], [-9.17, 3.41, 32.56], [-0.12, 7.07, 32.53], [-12.63, 3.2, 32.46], [-1.96, 4.47, 31.13], [-10.64, 5.59, 31.06], [-0.04, 0.9, 31.04], [-3.88, 3.21, 31.01], [-5.38, 4.82, 30.88], [-12.7, 4.76, 30.87], [-14.2, 8.37, 30.78], [-3.47, 6.1, 30.7], [-0.13, 5.61, 30.74], [-8.8, 4.45, 30.64], [-12.78, 3.22, 29.25], [-3.38, 1.9, 29.24], [-1.63, 3.4, 29.21], [-1.9, 8.07, 29.01], [-14.53, 1.87, 28.94], [-14.5, 7.02, 28.88], [-12.54, 5.98, 28.9], [-5.51, 5.45, 28.71], [-11.08, 1.84, 28.63], [-1.72, 0.55, 28.65], [-13.0, 4.38, 27.36], [-14.32, 8.56, 27.24], [-3.69, 2.83, 27.25], [-0.29, 5.59, 27.31], [-1.75, 4.05, 27.11], [-9.07, 4.14, 27.2], [-3.4, 5.6, 26.77], [-14.51, 2.82, 26.96], [-11.07, 3.52, 26.84], [-5.14, 4.3, 26.94], [-5.47, 8.31, 44.65], [-10.56, 7.08, 44.49], [-8.94, 8.53, 44.59], [-9.17, 2.64, 44.46], [-7.19, 7.05, 44.3], [-7.2, 1.94, 44.24], [-5.24, 1.02, 44.43], [-12.87, 0.38, 44.09], [-3.84, 7.02, 44.08], [-9.04, 5.74, 44.03], [-5.56, 9.66, 42.91], [-7.0, 3.3, 42.62], [-10.95, 7.99, 42.6], [-7.49, 0.56, 42.63], [-9.03, 9.28, 42.5], [-1.77, 9.29, 42.56], [-10.55, 0.53, 42.33], [-7.11, 8.02, 42.34], [-3.8, 8.45, 42.35], [-12.47, 9.65, 42.22], [-1.8, 0.52, 40.9], [-6.99, 1.83, 40.8], [-5.23, 0.34, 40.82], [-5.54, 6.0, 40.62], [-3.57, 7.04, 40.55], [-10.86, 7.02, 40.55], [-8.89, 2.9, 40.5], [-9.19, 8.55, 40.33], [-7.43, 7.06, 40.31], [-12.65, 8.35, 40.23], [-1.96, 9.61, 38.92], [-10.65, 0.43, 38.82], [-7.3, 0.91, 38.79], [-3.87, 8.35, 38.76], [-5.39, 9.96, 38.65], [-12.69, 9.9, 38.65], [-6.91, 8.36, 38.55], [-3.47, 0.92, 38.52], [-7.43, 5.6, 38.49], [-8.82, 9.6, 38.39], [-5.44, 3.2, 37.02], [-10.64, 1.9, 36.96], [-1.59, 8.57, 36.93], [-9.18, 8.07, 36.78], [-7.21, 1.87, 36.7], [-7.21, 7.03, 36.7], [-5.24, 5.99, 36.62], [-5.53, 0.33, 36.47], [-3.77, 1.84, 36.43], [-8.98, 0.54, 36.37], [-12.89, 9.62, 35.01], [-6.99, 8.46, 34.9], [-3.65, 7.97, 34.88], [-7.51, 5.7, 34.84], [-1.73, 9.25, 34.74], [-9.03, 9.32, 34.74], [-3.25, 0.55, 34.64], [-7.11, 2.83, 34.61], [-11.07, 8.47, 34.58], [-5.17, 9.61, 34.48], [-9.08, 0.55, 33.11], [-7.0, 6.99, 33.05], [-12.54, 0.33, 33.01], [-5.54, 0.83, 32.87], [-10.86, 7.03, 32.79], [-3.56, 7.03, 32.79], [-8.88, 8.07, 32.7], [-1.88, 8.57, 32.56], [-7.42, 1.91, 32.53], [-5.34, 8.36, 32.46], [-9.25, 9.62, 31.12], [-3.35, 0.43, 31.06], [-7.31, 6.06, 31.03], [-11.18, 8.37, 30.99], [-12.69, 9.97, 30.88], [-5.4, 9.9, 30.86], [-6.9, 3.21, 30.77], [-10.77, 0.94, 30.72], [-7.43, 0.45, 30.73], [-1.53, 9.59, 30.63], [-5.41, 8.34, 29.24], [-10.66, 7.05, 29.21], [-8.88, 8.49, 29.24], [-9.19, 2.94, 29.01], [-7.19, 7.03, 28.93], [-7.2, 1.84, 28.87], [-5.23, 0.82, 28.9], [-12.87, 0.35, 28.76], [-3.75, 6.98, 28.52], [-8.98, 5.69, 28.64], [-5.66, 9.55, 27.31], [-7.09, 3.36, 27.11], [-10.95, 7.94, 27.2], [-7.53, 0.37, 27.39], [-9.01, 9.2, 27.09], [-1.72, 9.34, 27.17], [-10.59, 0.41, 27.16], [-7.13, 7.92, 26.94], [-3.7, 8.6, 26.88], [-12.38, 9.49, 26.97]], "relaxed_positions_A": [[-1.8, 0.0, 6.56], [-5.5, 10.31, 6.55], [-3.65, 2.44, 8.39], [-3.65, 7.87, 8.37], [-7.3, 0.0, 8.2], [-7.3, 7.84, 8.28], [-7.3, 2.48, 8.28], [-5.59, 10.32, 10.04], [-1.72, 10.31, 10.04], [-5.38, 5.16, 10.18], [-1.92, 5.15, 10.18], [-7.29, 7.76, 11.93], [-7.29, 2.56, 11.93], [-3.65, 5.16, 11.95], [-3.65, 2.69, 11.97], [-3.65, 7.63, 11.96], [-1.9, 5.16, 13.7], [-5.4, 5.16, 13.7], [-1.75, 10.32, 13.84], [-5.55, 10.32, 13.84], [-3.65, 2.58, 15.59], [-3.65, 7.74, 15.59], [-7.3, 0.0, 15.59], [-7.3, 7.84, 15.59], [-7.3, 2.47, 15.59], [-5.55, 0.0, 17.34], [-1.75, 0.0, 17.34], [-5.4, 5.16, 17.49], [-1.9, 5.16, 17.49], [-7.26, 7.72, 19.21], [-7.3, 2.6, 19.21], [-3.65, 5.2, 19.25], [-3.64, 2.71, 19.2], [-3.65, 7.64, 19.22], [-1.91, 5.16, 21.02], [-5.39, 5.14, 21.02], [-1.83, 10.32, 21.01], [-5.51, 0.03, 21.02], [-3.67, 2.5, 22.67], [-3.63, 7.34, 24.19], [-7.23, 10.29, 22.75], [-7.17, 7.84, 22.83], [-7.32, 2.46, 22.86], [-5.45, 0.11, 24.5], [-1.79, 0.19, 24.52], [-9.1, 0.0, 6.56], [-12.8, 10.31, 6.55], [-10.94, 2.44, 8.39], [-10.94, 7.87, 8.37], [-0.0, 0.0, 8.2], [-0.0, 7.84, 8.28], [-0.0, 2.48, 8.28], [-12.88, 10.32, 10.04], [-9.01, 10.31, 10.04], [-12.68, 5.16, 10.18], [-9.21, 5.15, 10.18], [-14.59, 7.76, 11.93], [-14.59, 2.56, 11.93], [-10.94, 5.16, 11.95], [-10.95, 2.69, 11.97], [-10.94, 7.63, 11.96], [-9.19, 5.16, 13.7], [-12.69, 5.16, 13.7], [-9.05, 10.32, 13.84], [-12.84, 10.32, 13.84], [-10.94, 2.58, 15.59], [-10.94, 7.74, 15.59], [-14.59, 0.0, 15.59], [-14.59, 7.84, 15.59], [-14.59, 2.47, 15.59], [-12.84, 0.0, 17.34], [-9.05, 0.0, 17.34], [-12.69, 5.16, 17.49], [-9.19, 5.16, 17.49], [-0.03, 7.69, 19.2], [-0.0, 2.63, 19.17], [-10.94, 5.13, 19.25], [-10.95, 2.68, 19.26], [-10.94, 7.62, 19.2], [-9.21, 5.17, 21.03], [-12.68, 5.18, 21.02], [-8.96, 10.3, 20.99], [-12.93, 10.3, 20.96], [-10.93, 2.76, 23.64], [-10.94, 7.82, 22.65], [-0.07, 0.02, 22.67], [-0.09, 7.9, 22.9], [-0.01, 2.49, 22.76], [-12.74, 0.03, 24.31], [-9.13, 10.19, 24.34], [-12.75, 3.15, 44.75], [-3.26, 1.92, 44.6], [-1.64, 3.37, 44.7], [-1.87, 7.8, 44.57], [-14.47, 1.89, 44.41], [-14.49, 7.1, 44.35], [-12.53, 6.18, 44.54], [-5.56, 5.54, 44.2], [-11.13, 1.86, 44.19], [-1.73, 0.58, 44.14], [-12.85, 4.5, 43.02], [-14.29, 8.46, 42.73], [-3.65, 2.83, 42.71], [-0.18, 5.72, 42.74], [-1.72, 4.12, 42.61], [-9.05, 4.13, 42.67], [-3.25, 5.69, 42.44], [-14.4, 2.86, 42.45], [-11.08, 3.29, 42.46], [-5.17, 4.49, 42.33], [-9.08, 5.68, 41.01], [-14.28, 6.99, 40.91], [-12.52, 5.5, 40.93], [-12.83, 0.84, 40.73], [-10.86, 1.88, 40.66], [-3.55, 1.86, 40.66], [-1.58, 8.05, 40.61], [-1.88, 3.39, 40.44], [-0.12, 1.9, 40.42], [-5.34, 3.19, 40.34], [-9.24, 4.45, 39.03], [-3.34, 5.59, 38.92], [0.0, 6.07, 38.9], [-11.15, 3.19, 38.86], [-12.68, 4.8, 38.76], [-5.38, 4.74, 38.76], [-14.2, 3.2, 38.66], [-10.76, 6.08, 38.62], [-0.13, 0.44, 38.6], [-1.51, 4.44, 38.5], [-12.73, 8.36, 37.13], [-3.34, 7.06, 37.07], [-8.88, 3.41, 37.03], [-1.88, 2.91, 36.89], [-14.49, 7.03, 36.81], [-14.5, 1.87, 36.81], [-12.52, 0.83, 36.73], [-12.82, 5.49, 36.58], [-11.06, 6.99, 36.54], [-1.67, 5.69, 36.48], [-5.59, 4.46, 35.12], [-14.27, 3.3, 35.01], [-10.93, 2.81, 34.99], [-0.2, 0.54, 34.95], [-9.02, 4.09, 34.85], [-1.72, 4.16, 34.85], [-10.54, 5.7, 34.75], [-14.4, 7.99, 34.72], [-3.76, 3.31, 34.69], [-12.45, 4.45, 34.59], [-1.78, 5.7, 33.22], [-14.29, 1.83, 33.15], [-5.24, 5.49, 33.12], [-12.82, 5.99, 32.98], [-3.55, 1.87, 32.9], [-10.85, 1.87, 32.89], [-1.58, 2.91, 32.81], [-9.16, 3.41, 32.67], [-0.11, 7.07, 32.64], [-12.62, 3.2, 32.57], [-1.94, 4.47, 31.2], [-10.65, 5.61, 31.11], [-0.04, 0.92, 31.08], [-3.87, 3.21, 31.07], [-5.37, 4.83, 30.94], [-12.68, 4.74, 30.93], [-14.2, 8.36, 30.83], [-3.43, 6.11, 30.74], [-0.11, 5.61, 30.79], [-8.81, 4.44, 30.69], [-12.72, 3.21, 29.23], [-3.4, 1.92, 29.29], [-1.62, 3.43, 29.19], [-1.9, 8.1, 29.0], [-14.51, 1.87, 28.97], [-14.5, 7.02, 28.9], [-12.53, 5.95, 28.92], [-5.49, 5.39, 28.71], [-11.04, 1.79, 28.64], [-1.72, 0.56, 28.69], [-12.97, 4.39, 27.33], [-14.34, 8.53, 27.2], [-3.73, 2.8, 27.23], [-0.29, 5.57, 27.3], [-1.74, 4.0, 27.04], [-9.07, 4.21, 27.17], [-3.39, 5.59, 26.65], [-14.46, 2.76, 26.92], [-11.05, 3.55, 26.62], [-5.17, 4.29, 26.87], [-5.46, 8.31, 44.75], [-10.55, 7.08, 44.6], [-8.93, 8.53, 44.7], [-9.16, 2.64, 44.57], [-7.18, 7.05, 44.41], [-7.19, 1.94, 44.35], [-5.23, 1.02, 44.54], [-12.86, 0.38, 44.2], [-3.84, 7.02, 44.19], [-9.03, 5.74, 44.14], [-5.56, 9.65, 43.02], [-6.99, 3.3, 42.73], [-10.95, 7.99, 42.71], [-7.48, 0.56, 42.74], [-9.02, 9.28, 42.61], [-1.76, 9.29, 42.67], [-10.55, 0.53, 42.44], [-7.1, 8.02, 42.45], [-3.79, 8.45, 42.46], [-12.46, 9.65, 42.33], [-1.79, 0.52, 41.01], [-6.98, 1.83, 40.91], [-5.22, 0.34, 40.93], [-5.54, 6.0, 40.73], [-3.56, 7.04, 40.66], [-10.85, 7.02, 40.66], [-8.88, 2.9, 40.61], [-9.18, 8.55, 40.44], [-7.42, 7.06, 40.42], [-12.64, 8.35, 40.34], [-1.95, 9.61, 39.03], [-10.64, 0.43, 38.92], [-7.29, 0.91, 38.9], [-3.86, 8.35, 38.86], [-5.38, 9.96, 38.76], [-12.68, 9.9, 38.76], [-6.9, 8.35, 38.66], [-3.47, 0.92, 38.62], [-7.42, 5.6, 38.6], [-8.81, 9.6, 38.5], [-5.43, 3.2, 37.13], [-10.63, 1.9, 37.07], [-1.58, 8.57, 37.03], [-9.17, 8.07, 36.89], [-7.2, 1.87, 36.81], [-7.2, 7.03, 36.81], [-5.23, 5.99, 36.73], [-5.52, 0.33, 36.58], [-3.76, 1.84, 36.54], [-8.97, 0.54, 36.48], [-12.88, 9.62, 35.12], [-6.98, 8.46, 35.01], [-3.64, 7.97, 34.99], [-7.5, 5.7, 34.95], [-1.72, 9.25, 34.85], [-9.02, 9.32, 34.85], [-3.25, 0.55, 34.75], [-7.11, 2.83, 34.72], [-11.06, 8.47, 34.69], [-5.16, 9.61, 34.59], [-9.07, 0.54, 33.22], [-6.99, 6.99, 33.15], [-12.53, 0.33, 33.12], [-5.53, 0.83, 32.98], [-10.85, 7.03, 32.9], [-3.55, 7.03, 32.89], [-8.87, 8.07, 32.81], [-1.87, 8.57, 32.67], [-7.41, 1.91, 32.64], [-5.33, 8.35, 32.57], [-9.23, 9.61, 31.19], [-3.36, 0.44, 31.11], [-7.31, 6.08, 31.08], [-11.16, 8.37, 31.05], [-12.69, 9.97, 30.95], [-5.39, 9.88, 30.92], [-6.9, 3.21, 30.82], [-10.73, 0.96, 30.76], [-7.41, 0.47, 30.77], [-1.53, 9.58, 30.69], [-5.36, 8.32, 29.23], [-10.67, 7.07, 29.26], [-8.86, 8.53, 29.22], [-9.2, 2.99, 28.98], [-7.18, 7.02, 28.96], [-7.19, 1.86, 28.88], [-5.23, 0.78, 28.91], [-12.84, 0.3, 28.77], [-3.71, 6.94, 28.49], [-8.99, 5.71, 28.68], [-5.63, 9.55, 27.3], [-7.12, 3.34, 27.05], [-10.97, 7.91, 27.17], [-7.53, 0.36, 27.38], [-9.0, 9.16, 27.04], [-1.71, 9.38, 27.15], [-10.6, 0.42, 27.05], [-7.09, 7.88, 26.91], [-3.68, 8.55, 26.81], [-12.4, 9.48, 26.91]], "largest_force_eV_per_A": 0.059}, "notes_on_the_results": {"warnings": ["Cs₂ZrCl₆'s bare levels, and so the dipole, are those of its partly filled plane, and may be far from a real surface's. So may the line-up, where the crystals hardly bond.", "In the slab of Gd₂O₃, the elements' potentials have shifted from the bulk's by amounts that differ by 0.31 eV, and their mean places its edges.", "The joined cell has rearranged, moving an atom of Cs in Cs₂ZrCl₆ by 1.4 Å, and another search could end elsewhere."]}, "run_times": ["structure search with the learned potential PET-MAD and D3 (290 atoms): 781 s on 16 vCPUs (AMD EPYC).", "r²SCAN+rVV10 potentials and edges of a bulk crystal in our DFT code (9 atoms): 8 s on 16 vCPUs (AMD EPYC).", "HSE06 band edges of a bulk crystal in our DFT code (9 atoms): 10 s on 16 vCPUs (AMD EPYC).", "r²SCAN+rVV10 potentials and edges of a bulk crystal in our DFT code (40 atoms): 15 s on 16 vCPUs (AMD EPYC).", "HSE06 band edges of a bulk crystal in our DFT code (40 atoms): 206 s on 60 vCPUs (AMD EPYC).", "r²SCAN+rVV10 relaxation of a slab in our DFT code, 3 runs (290 atoms): 2,237 to 4,339 s each on 60 vCPUs (AMD EPYC, Intel Xeon).", "r²SCAN+rVV10 single point of a slab in our DFT code, 2 runs (290 atoms): 511 to 1,030 s each on 60 vCPUs (AMD EPYC, Intel Xeon).", "r²SCAN+rVV10 relaxation of a slab in our DFT code (90 atoms): 85 s on 16 vCPUs (AMD EPYC).", "r²SCAN+rVV10 single point of a slab in our DFT code (90 atoms): 45 s on 16 vCPUs (AMD EPYC).", "r²SCAN+rVV10 relaxation of a slab in our DFT code, 2 runs (200 atoms): 1,303 to 3,881 s each on 16 vCPUs (AMD EPYC, Intel Xeon).", "r²SCAN+rVV10 single point of a slab in our DFT code, 2 runs (200 atoms): 432 to 598 s each on 16 vCPUs (AMD EPYC)."]}